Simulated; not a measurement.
{"material": "P6₃/mmc Sr(10-11) on P-4m2 Si₃Ge(210) [diamond structure (310)]", "family": "metals on semiconductors and insulators", "design": {"substrate": "Si3Ge", "film": "Sr", "fit": 1}, "method": "One abrupt interface between two stoichiometric slabs in vacuum, at 0 K, with the film strained to the substrate. Indices are on the axes of each space group's standard setting. Each crystal was relaxed beforehand in r²SCAN+rVV10 in VASP. The learned potential PET-MAD ranked its faces and endings, and with D3 chose the arrangement, and but for magnetic metals and some other magnets set the film's thinning and inner displacements and each slab's far face, which DFT holds as they are. r²SCAN+rVV10 in our DFT code (PAW, 480 eV, dipole correction) relaxed up to 6 Å on each side of the interface, and the same atoms of each slab alone, for up to three pairs of endings. The values are those of the pair with the highest work of separation less the cost of its two cuts, which is the potential's less what the bare slabs gain in DFT. Band edges are those of the unstrained bulk crystals in HSE06, plus any spin–orbit shift from r²SCAN in VASP, lined up by the atoms' potentials in each slab's middle, and followed to the interface along any field there.", "check_against_measurements": {"summary": "The barriers were compared with published measurements on 249 pairs, whatever face was measured and with a pair's two barriers related by its measured gap, and were 0.45 eV off for electrons and 0.53 for holes (root mean square), with the largest misses on wide gaps. Their differences between two substrates under one metal beat predicting none, though for electrons only narrowly without the gaps of over 5 eV, but those between two metals on one substrate didn't: they were 0.44 eV off against 0.38, though 70% of those measured at 0.2 eV or more had the right sign. The works were compared with those of 62 pairs, mostly from liquid drops on ceramics or glass and then raised by 28% (the median by which the solid metals' calculated surface energies exceed their liquids' measured surface tensions), and were 0.76 J/m² too high on average, most of all on nitrides, SiC and diamond, and their differences were worse than predicting none (1.04 against 0.54 J/m²). The dipole is unchecked. Where two metals' barriers were calculated to differ by 0.65 eV or more, the measured difference was typically a third of that, so a ranking of metals is the calculation's, and may not hold in real contacts. The 25 electron barriers that were calculated at 0.6 eV or less, with 1.5 eV or more for holes, were 0.5 eV too low on average. About a fifth of the library was added after this comparison: most of its magnets, ordered alloys and semimetals, every crystal of over 24 atoms, and those with Pr, Nd or a noble gas. Eleven electron barriers with those metals, seven of them Cr's, were then 0.77 eV off, or 0.43 without Cr on BN, which was 2.2 eV too low. Three more were stopped unfinished.", "properties": {"electron barrier": {"bar": "missed, with an error in a change of substrate of 0.63 eV, against a bar of 0.40 and 1.31 for predicting no change", "least_change_taken_as_resolved": "0.65 eV"}, "hole barrier": {"bar": "missed, with an error in a change of substrate of 0.80 eV, against a bar of 0.40 and 1.71 for predicting no change", "least_change_taken_as_resolved": "0.8 eV"}}, "failed": {"a barrier's change between two metals on one substrate": "an error of 0.44 eV, against a bar of 0.40 and 0.38 for predicting no change", "work of separation": "an error in a change of 1.04 J/m², against a bar of 0.45 and 0.54 for predicting no change"}}, "known_limit": "Against measurements of liquid metals on crystals with a gap, this method's works of separation did worse than predicting no change. They are those of ideal, clean faces, and can be many times the measured ones, above all on diamond, SiC and nitrides.", "warnings": ["Under this face, Si₃Ge's ordered cell has planes with unlike shares of Si and Ge, where a random alloy's are alike. So its bare levels and the values belong to this ordering and ending, and needn't be the alloy's.", "Si₃Ge is a small ordered cell, which stands for a crystal whose mixed atoms are usually disordered. Its gap and band edges may differ from a random one's by a few tenths of an eV.", "Nothing tests how far the two crystals would react in time, or whether this interface could be grown. Other faces, endings or oxygen contents can give very different values."], "caution": "Some of these results are doubtful; see the notes after them.", "substrate": {"formula": "Si3Ge", "space_group": "P-4m2", "lattice_lengths_A": [3.868, 3.868, 5.496], "face": "(210)", "cells_in_the_ending": 1, "outer_planes_before_relaxing": "Si, SiGe at 0.9 Å, Si₂ at 1.7 Å, SiGe at 2.6 Å (the cut goes through a plane of Si₂, and leaves it partly filled, with Si)", "on_the_relaxed_bare_face": "each element's outermost atom lies at a depth of 0.0 Å for Si and 0.2 Å for Ge", "hse06_gap_eV": 0.82, "r2scan_rvv10_gap_without_spin_orbit_coupling_eV": 0.47, "spin_orbit_coupling_included": true, "bare_ionisation_energy_eV": 5.13, "bare_electron_affinity_eV": 4.3}, "film": {"formula": "Sr", "space_group": "P6_3/mmc", "lattice_lengths_A": [4.275, 4.275, 7.102], "face": "(10-11)", "cells_in_the_ending": 1, "outer_planes_before_relaxing": "Sr, Sr at 0.5 Å", "note": "The lattice lengths are the unstrained crystal's, and the bare levels the strained film's.", "bare_work_function_eV": 2.59}, "fit": "4 cells of Sr(10-11) on 3 of Si₃Ge(210), with [1-210] along [1-20], in 142.6 Å² and 206 atoms; the film is strained by +2.9% and +1.1% in the plane and −1.8% along its normal", "values": {"electron_barrier_eV": 0.53, "hole_barrier_eV": 0.3, "work_of_separation_J_per_m2": 2.16, "shortest_distance_across_A": 2.92, "interface_dipole_eV": -2.24}, "standard_errors": {}, "definitions": {"electron_barrier_eV": "The substrate's conduction edge less the Fermi level.", "hole_barrier_eV": "The Fermi level less the substrate's valence edge.", "work_of_separation_J_per_m2": "The energy to part the interface into two relaxed slabs, with the film still strained.", "shortest_distance_across_A": "The shortest distance between an atom of the substrate and one of the film.", "interface_dipole_eV": "How far joining raises the film's levels against the substrate's, from where a common vacuum level puts them."}, "search": ["the learned potential PET-MAD, with D3's dispersion, relaxed 32 placings, and has a work of separation of 2.16 J/m² for this one", "Si₃Ge ends, before relaxing and in one cell of its face, in Si, SiGe at 0.9 Å, Si₂ at 1.7 Å, SiGe at 2.6 Å (the cut goes through a plane of Si₂, and leaves it partly filled, with Si)", "Sr ends, before relaxing and in one cell of its face, in Sr, Sr at 0.5 Å", "Si₃Ge's indices are on its ordered cell's axes, and its (210) is the (310) face of its parent diamond structure", "the far face of Si₃Ge, away from the interface, is capped with hydrogen, which the count of atoms includes"], "other_endings": [], "bonding": "shortest distance across 2.92 Å (Sr–Si, the film's atom first); contacts within 1.17 times their covalent radii and 0.7 Å of both atoms' shortest: Sr–Si 18.9 per nm² at 2.92–3.57 Å, Sr–Ge 7.0 per nm² at 3.06–3.65 Å", "structure": {"cell_A": [[0.0, 8.649, 0.0], [-16.488, 0.0, 0.0], [0.0, 0.0, 48.0]], "symbols": "Si Ge Si Si Si Ge Si Si Si Ge Si Si Si Ge Si Si Si Ge Si Si Si Ge Si Si Si Ge Si Si Si Ge Si Si Si Ge Si Si Si Ge Si Si Si Ge Si Si Si Ge Si Si Si Ge Si Si H H H H H H Si Ge Si Si Si Ge Si Si Si Ge Si Si Si Ge Si Si Si Ge Si Si Si Ge Si Si Si Ge Si Si Si Ge Si Si Si Ge Si Si Si Ge Si Si Si Ge Si Si Si Ge Si Si Si Ge Si Si H H H H H H Si Ge Si Si Si Ge Si Si Si Ge Si Si Si Ge Si Si Si Ge Si Si Si Ge Si Si Si Ge Si Si Si Ge Si Si Si Ge Si Si Si Ge Si Si Si Ge Si Si Si Ge Si Si Si Ge Si Si H H H H H H Sr Sr Sr Sr Sr Sr Sr Sr Sr Sr Sr Sr Sr Sr Sr Sr Sr Sr Sr Sr Sr Sr Sr Sr Sr Sr Sr Sr Sr Sr Sr Sr", "substrate_atoms": 174, "positions_from_the_learned_potential_A": [[-8.0, 4.6, 7.83], [-10.89, 1.83, 8.68], [-9.6, 6.06, 8.73], [-8.3, 7.75, 9.65], [-6.9, 3.45, 9.56], [-10.99, 5.16, 10.44], [-9.6, 0.88, 10.45], [-8.24, 2.6, 11.3], [-6.89, 6.9, 11.32], [-11.0, 0.0, 12.17], [-9.58, 4.33, 12.17], [-8.24, 6.05, 13.05], [-6.91, 1.73, 13.03], [-10.99, 3.46, 13.9], [-9.59, 7.78, 13.9], [-8.24, 0.86, 14.77], [-6.9, 5.19, 14.77], [-10.99, 6.92, 15.63], [-9.59, 2.59, 15.63], [-8.24, 4.32, 16.5], [-6.9, 0.0, 16.5], [-10.99, 1.73, 17.36], [-9.59, 6.05, 17.36], [-8.24, 7.78, 18.23], [-6.9, 3.46, 18.23], [-10.99, 5.19, 19.09], [-9.59, 0.86, 19.09], [-8.24, 2.59, 19.95], [-6.9, 6.92, 19.95], [-10.99, 0.0, 20.82], [-9.59, 4.32, 20.82], [-8.24, 6.05, 21.68], [-6.9, 1.73, 21.68], [-10.99, 3.46, 22.55], [-9.59, 7.78, 22.55], [-8.24, 0.86, 23.41], [-6.9, 5.19, 23.41], [-10.99, 6.92, 24.28], [-9.59, 2.59, 24.28], [-8.27, 4.34, 25.12], [-6.89, 0.01, 25.14], [-10.99, 1.77, 26.05], [-9.59, 6.05, 26.06], [-8.21, 7.77, 26.86], [-6.95, 3.48, 26.84], [-11.03, 5.25, 27.86], [-9.57, 0.8, 27.77], [-8.22, 2.56, 28.6], [-6.95, 6.92, 28.65], [-10.96, 0.11, 29.63], [-10.07, 3.8, 29.61], [-6.24, 2.12, 30.07], [-6.97, 5.46, 7.19], [-8.51, 3.71, 6.76], [-11.56, 0.76, 7.84], [-9.94, 2.55, 7.73], [-10.45, 6.64, 7.65], [-7.45, 8.23, 8.53], [-2.5, 4.6, 7.83], [-5.39, 1.83, 8.68], [-4.1, 6.06, 8.73], [-2.81, 7.75, 9.65], [-1.4, 3.45, 9.56], [-5.5, 5.16, 10.44], [-4.1, 0.88, 10.45], [-2.75, 2.6, 11.3], [-1.4, 6.9, 11.32], [-5.51, 0.0, 12.17], [-4.08, 4.33, 12.17], [-2.74, 6.05, 13.05], [-1.41, 1.73, 13.03], [-5.5, 3.46, 13.9], [-4.09, 7.78, 13.9], [-2.75, 0.86, 14.77], [-1.4, 5.19, 14.77], [-5.5, 6.92, 15.63], [-4.09, 2.59, 15.63], [-2.75, 4.32, 16.5], [-1.4, 0.0, 16.5], [-5.5, 1.73, 17.36], [-4.09, 6.05, 17.36], [-2.75, 7.78, 18.23], [-1.4, 3.46, 18.23], [-5.5, 5.19, 19.09], [-4.09, 0.86, 19.09], [-2.75, 2.59, 19.95], [-1.4, 6.92, 19.95], [-5.5, 0.0, 20.82], [-4.09, 4.32, 20.82], [-2.75, 6.05, 21.68], [-1.4, 1.73, 21.68], [-5.5, 3.46, 22.55], [-4.09, 7.78, 22.55], [-2.75, 0.86, 23.41], [-1.4, 5.19, 23.41], [-5.5, 6.92, 24.28], [-4.09, 2.59, 24.28], [-2.79, 4.34, 25.09], [-1.41, 8.64, 25.15], [-5.49, 1.73, 26.04], [-4.09, 6.04, 26.05], [-2.68, 7.72, 26.89], [-1.48, 3.5, 26.8], [-5.53, 5.16, 27.79], [-4.03, 0.77, 27.72], [-2.8, 2.61, 28.54], [-1.49, 6.89, 28.77], [-5.28, 8.53, 29.55], [-4.57, 3.82, 29.63], [-0.9, 2.21, 29.96], [-1.47, 5.46, 7.19], [-3.02, 3.71, 6.76], [-6.07, 0.76, 7.84], [-4.45, 2.55, 7.73], [-4.95, 6.64, 7.65], [-1.96, 8.23, 8.53], [-13.49, 4.6, 7.83], [-16.38, 1.83, 8.68], [-15.1, 6.06, 8.73], [-13.8, 7.75, 9.65], [-12.4, 3.45, 9.56], [-0.0, 5.16, 10.44], [-15.09, 0.88, 10.45], [-13.74, 2.6, 11.3], [-12.39, 6.9, 11.32], [-0.01, 0.0, 12.17], [-15.08, 4.33, 12.17], [-13.74, 6.05, 13.05], [-12.4, 1.73, 13.03], [0.0, 3.46, 13.9], [-15.09, 7.78, 13.9], [-13.74, 0.86, 14.77], [-12.39, 5.19, 14.77], [0.0, 6.92, 15.63], [-15.09, 2.59, 15.63], [-13.74, 4.32, 16.5], [-12.39, 0.0, 16.5], [0.0, 1.73, 17.36], [-15.09, 6.05, 17.36], [-13.74, 7.78, 18.23], [-12.39, 3.46, 18.23], [0.0, 5.19, 19.09], [-15.09, 0.86, 19.09], [-13.74, 2.59, 19.95], [-12.39, 6.92, 19.95], [0.0, 0.0, 20.82], [-15.09, 4.32, 20.82], [-13.74, 6.05, 21.68], [-12.39, 1.73, 21.68], [0.0, 3.46, 22.55], [-15.09, 7.78, 22.55], [-13.74, 0.86, 23.41], [-12.39, 5.19, 23.41], [0.0, 6.92, 24.28], [-15.09, 2.59, 24.28], [-13.77, 4.35, 25.09], [-12.38, 0.02, 25.15], [-0.02, 1.74, 26.01], [-15.07, 6.06, 26.02], [-13.66, 7.74, 26.88], [-12.42, 3.58, 26.81], [-0.09, 5.23, 27.71], [-15.03, 0.81, 27.65], [-13.82, 2.66, 28.43], [-12.5, 6.98, 28.8], [-16.38, 0.03, 29.45], [-15.66, 3.85, 29.46], [-12.03, 2.3, 29.94], [-12.46, 5.46, 7.19], [-14.01, 3.71, 6.76], [-0.57, 0.76, 7.84], [-15.44, 2.55, 7.73], [-15.95, 6.64, 7.65], [-12.95, 8.23, 8.53], [-5.17, 0.07, 41.24], [-1.34, 2.22, 40.79], [-7.05, 2.23, 38.1], [-3.22, 0.06, 37.59], [-8.78, 8.62, 35.09], [-5.36, 2.3, 33.42], [-2.6, 0.02, 31.1], [-8.04, 8.62, 30.87], [-13.42, 2.23, 41.24], [-9.59, 4.38, 40.79], [-15.29, 4.39, 38.1], [-11.46, 2.22, 37.59], [-0.82, 2.24, 34.69], [-13.43, 4.31, 34.52], [-10.57, 2.21, 32.45], [-14.71, 1.82, 31.42], [-5.17, 4.39, 41.24], [-1.34, 6.54, 40.79], [-7.05, 6.56, 38.1], [-3.22, 4.38, 37.59], [-8.78, 4.49, 35.03], [-5.03, 6.62, 34.15], [-2.11, 4.67, 31.24], [-7.31, 4.78, 30.88], [-13.42, 6.56, 41.24], [-9.59, 0.06, 40.79], [-15.29, 0.07, 38.1], [-11.46, 6.54, 37.59], [-0.64, 6.62, 34.8], [-13.27, 8.49, 34.58], [-11.08, 6.17, 31.47], [-14.9, 6.42, 30.87]], "relaxed_positions_A": [[-8.0, 4.6, 7.83], [-10.89, 1.83, 8.68], [-9.6, 6.06, 8.73], [-8.3, 7.75, 9.65], [-6.9, 3.45, 9.56], [-10.99, 5.16, 10.44], [-9.6, 0.88, 10.45], [-8.24, 2.6, 11.3], [-6.89, 6.9, 11.32], [-11.0, 0.0, 12.17], [-9.58, 4.33, 12.17], [-8.24, 6.05, 13.05], [-6.91, 1.73, 13.03], [-10.99, 3.46, 13.9], [-9.59, 7.78, 13.9], [-8.24, 0.86, 14.77], [-6.9, 5.19, 14.77], [-10.99, 6.92, 15.63], [-9.59, 2.59, 15.63], [-8.24, 4.32, 16.5], [-6.9, 0.0, 16.5], [-10.99, 1.73, 17.36], [-9.59, 6.05, 17.36], [-8.24, 7.78, 18.23], [-6.9, 3.46, 18.23], [-10.99, 5.19, 19.09], [-9.59, 0.86, 19.09], [-8.24, 2.59, 19.95], [-6.9, 6.92, 19.95], [-10.99, 0.0, 20.82], [-9.59, 4.32, 20.82], [-8.24, 6.05, 21.68], [-6.9, 1.73, 21.68], [-10.99, 3.46, 22.55], [-9.59, 7.78, 22.55], [-8.24, 0.86, 23.41], [-6.9, 5.19, 23.41], [-10.99, 6.92, 24.28], [-9.59, 2.59, 24.28], [-8.28, 4.34, 25.12], [-6.88, 0.01, 25.14], [-10.98, 1.77, 26.06], [-9.6, 6.05, 26.07], [-8.2, 7.77, 26.87], [-6.94, 3.49, 26.83], [-11.03, 5.27, 27.87], [-9.57, 0.8, 27.77], [-8.21, 2.56, 28.57], [-6.91, 6.93, 28.65], [-10.96, 0.13, 29.65], [-10.05, 3.78, 29.57], [-6.28, 2.1, 30.03], [-6.97, 5.46, 7.19], [-8.51, 3.71, 6.76], [-11.56, 0.76, 7.84], [-9.94, 2.55, 7.73], [-10.45, 6.64, 7.65], [-7.45, 8.23, 8.53], [-2.5, 4.6, 7.83], [-5.39, 1.83, 8.68], [-4.1, 6.06, 8.73], [-2.81, 7.75, 9.65], [-1.4, 3.45, 9.56], [-5.5, 5.16, 10.44], [-4.1, 0.88, 10.45], [-2.75, 2.6, 11.3], [-1.4, 6.9, 11.32], [-5.51, 0.0, 12.17], [-4.08, 4.33, 12.17], [-2.74, 6.05, 13.05], [-1.41, 1.73, 13.03], [-5.5, 3.46, 13.9], [-4.09, 7.78, 13.9], [-2.75, 0.86, 14.77], [-1.4, 5.19, 14.77], [-5.5, 6.92, 15.63], [-4.09, 2.59, 15.63], [-2.75, 4.32, 16.5], [-1.4, 0.0, 16.5], [-5.5, 1.73, 17.36], [-4.09, 6.05, 17.36], [-2.75, 7.78, 18.23], [-1.4, 3.46, 18.23], [-5.5, 5.19, 19.09], [-4.09, 0.86, 19.09], [-2.75, 2.59, 19.95], [-1.4, 6.92, 19.95], [-5.5, 0.0, 20.82], [-4.09, 4.32, 20.82], [-2.75, 6.05, 21.68], [-1.4, 1.73, 21.68], [-5.5, 3.46, 22.55], [-4.09, 7.78, 22.55], [-2.75, 0.86, 23.41], [-1.4, 5.19, 23.41], [-5.5, 6.92, 24.28], [-4.09, 2.59, 24.28], [-2.79, 4.35, 25.09], [-1.4, 8.65, 25.15], [-5.48, 1.74, 26.05], [-4.1, 6.04, 26.05], [-2.69, 7.73, 26.89], [-1.47, 3.51, 26.81], [-5.51, 5.16, 27.81], [-4.05, 0.78, 27.75], [-2.77, 2.59, 28.54], [-1.46, 6.92, 28.75], [-5.29, 8.53, 29.59], [-4.58, 3.76, 29.62], [-0.89, 2.18, 29.98], [-1.47, 5.46, 7.19], [-3.02, 3.71, 6.76], [-6.07, 0.76, 7.84], [-4.45, 2.55, 7.73], [-4.95, 6.64, 7.65], [-1.96, 8.23, 8.53], [-13.49, 4.6, 7.83], [-16.38, 1.83, 8.68], [-15.1, 6.06, 8.73], [-13.8, 7.75, 9.65], [-12.4, 3.45, 9.56], [-0.0, 5.16, 10.44], [-15.09, 0.88, 10.45], [-13.74, 2.6, 11.3], [-12.39, 6.9, 11.32], [-0.01, 0.0, 12.17], [-15.08, 4.33, 12.17], [-13.74, 6.05, 13.05], [-12.4, 1.73, 13.03], [0.0, 3.46, 13.9], [-15.09, 7.78, 13.9], [-13.74, 0.86, 14.77], [-12.39, 5.19, 14.77], [0.0, 6.92, 15.63], [-15.09, 2.59, 15.63], [-13.74, 4.32, 16.5], [-12.39, 0.0, 16.5], [0.0, 1.73, 17.36], [-15.09, 6.05, 17.36], [-13.74, 7.78, 18.23], [-12.39, 3.46, 18.23], [0.0, 5.19, 19.09], [-15.09, 0.86, 19.09], [-13.74, 2.59, 19.95], [-12.39, 6.92, 19.95], [0.0, 0.0, 20.82], [-15.09, 4.32, 20.82], [-13.74, 6.05, 21.68], [-12.39, 1.73, 21.68], [0.0, 3.46, 22.55], [-15.09, 7.78, 22.55], [-13.74, 0.86, 23.41], [-12.39, 5.19, 23.41], [0.0, 6.92, 24.28], [-15.09, 2.59, 24.28], [-13.77, 4.35, 25.1], [-12.37, 0.02, 25.15], [-0.02, 1.75, 26.02], [-15.07, 6.06, 26.03], [-13.66, 7.75, 26.89], [-12.41, 3.58, 26.82], [-0.07, 5.23, 27.73], [-15.04, 0.81, 27.66], [-13.82, 2.66, 28.44], [-12.49, 7.01, 28.81], [-16.37, 0.01, 29.46], [-15.67, 3.82, 29.46], [-12.0, 2.33, 29.92], [-12.46, 5.46, 7.19], [-14.01, 3.71, 6.76], [-0.57, 0.76, 7.84], [-15.44, 2.55, 7.73], [-15.95, 6.64, 7.65], [-12.95, 8.23, 8.53], [-5.17, 0.03, 41.21], [-1.34, 2.18, 40.76], [-7.04, 2.19, 38.07], [-3.21, 0.02, 37.56], [-8.79, 8.56, 35.08], [-5.41, 2.25, 33.25], [-2.57, -0.02, 31.12], [-8.06, 8.58, 30.89], [-13.41, 2.19, 41.21], [-9.58, 4.34, 40.76], [-15.29, 4.35, 38.07], [-11.46, 2.18, 37.56], [-0.91, 2.19, 34.57], [-13.42, 4.26, 34.52], [-10.53, 2.19, 32.43], [-14.65, 1.77, 31.39], [-5.17, 4.35, 41.21], [-1.34, 6.5, 40.76], [-7.04, 6.51, 38.07], [-3.21, 4.34, 37.56], [-8.8, 4.5, 35.01], [-4.99, 6.59, 34.14], [-2.07, 4.7, 31.12], [-7.3, 4.79, 30.86], [-13.41, 6.51, 41.21], [-9.58, 0.02, 40.76], [-15.29, 0.03, 38.07], [-11.46, 6.5, 37.56], [-0.64, 6.56, 34.82], [-13.24, 8.45, 34.6], [-11.06, 6.14, 31.42], [-14.87, 6.39, 30.88]], "largest_force_eV_per_A": 0.029}, "notes_on_the_results": {"warnings": ["Si₃Ge's bare levels, and so the dipole, are those of its partly filled plane, and may be far from a real surface's. So may the line-up, where the crystals hardly bond.", "The joined cell has rearranged, moving an atom of Sr in Sr by 1.3 Å, and another search could end elsewhere.", "Alone, the slab of Si₃Ge has rearranged, moving an atom of Si by 1.3 Å. Its bare levels are that slab's, and the work is measured against it.", "In the joined cell, through much of the slab of Sr, some distances between neighbours have changed by about 0.3 Å beyond any strain, so it may no longer have the structure that is named."]}, "run_times": ["structure search with the learned potential PET-MAD and D3 (206 atoms): 663 s on 16 vCPUs (AMD EPYC).", "r²SCAN+rVV10 potentials and edges of a bulk crystal in our DFT code (4 atoms): 4 s on 16 vCPUs (AMD EPYC).", "HSE06 band edges of a bulk crystal in our DFT code (4 atoms): 7 s on 16 vCPUs (AMD EPYC).", "r²SCAN+rVV10 relaxation of a slab in our DFT code, 3 runs (32 to 206 atoms): 29 to 656 s each on 16 vCPUs (Intel Xeon).", "r²SCAN+rVV10 single point of a slab in our DFT code, 3 runs (32 to 206 atoms): 23 to 391 s each on 16 vCPUs (Intel Xeon)."]}